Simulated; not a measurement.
{"formula": "Na3Ca2NbO6", "space_group": "Fddd", "property": "Bader charges", "method": {"name": "r²SCAN, with Bader's analysis of the density", "program": "our DFT code", "known_error": "In our tests on over 100 crystals, our DFT code's and VASP's mean charges of an element differed by 0.01 e in the median, and by about 0.3 e at most, in perchlorates, where our DFT code's match a calculation with all the electrons."}, "notes": ["A Bader charge is not an oxidation state: in a salt it's usually smaller, and in an alloy it also counts how the atoms share the space.", "Our own script averages the atoms' charges, and gives any maximum of the density on a bond between two like atoms of a non-metal or metalloid to those atoms.", "The remaining notes are on the crystal's structure and ground state.", "In a wide-gap oxide of Ti, V, Nb, Ta, Mo or W, the gap in r²SCAN is typically 0 to 15% below the measured edge of absorption, by our tests."], "values": {"mean_charges_e": {"Na": 0.86, "Ca": 1.54, "Nb": 2.8, "O": -1.41}, "mean_basin_volumes_Å3": {"Na": 8.2, "Ca": 11.4, "Nb": 9.1, "O": 15.9}}, "structure": {"origin_choice": 2, "cell": {"a": 6.573, "b": 9.45, "c": 19.595}, "sites": [["Na", "8a", 0.125, 0.125, 0.125], ["Na", "16g", 0.125, 0.125, 0.2885], ["Ca", "16g", 0.125, 0.125, 0.4557], ["Nb", "8b", 0.125, 0.125, 0.625], ["O", "16f", 0.125, 0.412, 0.125], ["O", "32h", 0.0911, 0.3711, 0.8012]], "relaxed_in": "r²SCAN", "starting_structure": "a guess, made by putting other elements into another crystal's structure, and relaxing or resizing it with learned potentials"}, "ground_state": {"method": "r²SCAN", "program": "our DFT code", "energy_above_hull_meV_per_atom": 0, "magnetic_order": "none"}, "run_times": {"this_property": ["Our DFT code, r²SCAN single point with Bader charges (24 atoms, 135 k-points): 12 s on 16 vCPUs (Intel Xeon)."]}}